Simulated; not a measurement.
{"material": "amorphous Ge₃₁Si₂₀S₄₀.₂Se₈.₈", "family": "chalcogenide glasses", "design": {"Ge": 31, "As": 0, "Sb": 0, "Si": 20, "Ga": 0, "chalcogens": {"S": 82, "Se": 18}}, "nominal_atomic_percent": {"Ge": 31, "Si": 20, "S": 40.18, "Se": 8.82}, "method": "One small cell of this glass, which a learned potential quenched from the melt. r²SCAN-D3 in the DFT code relaxed the atoms without spin, in a cell whose volume the potential had set, and HSE06 was run on the result. A gap lies between a cell's highest filled and lowest empty levels at Γ. The gap without tail states leaves about four orbitals per hundred atoms out of each band. The formation energy is from the elements' crystals, with no correction. The quench is many orders of magnitude faster than any real melt's, and the glass has no hydrogen or pores, so a deposited film may be denser or lighter. This composition may crystallise or unmix when it is really melted. In tests r²SCAN-D3 lowered the potential's resting cells by 20 to 75 meV/atom, so the potential's structures are approximate.", "check_against_measurements": "None of these values has been checked against measurements.", "atoms_in_the_cell": {"Ge": 25, "S": 32, "Se": 7, "Si": 16}, "shows_crystalline_order": false, "formation_energy_ev_per_atom": -0.286, "r2scan_gap_ev": 1.035, "r2scan_gap_without_tail_states_ev": 1.671, "hse06_gap_ev": 1.381, "hse06_gap_without_tail_states_ev": 2.058, "relaxation": {"converged": true, "steps": 18, "energy_change_ev": -2.398, "largest_force_left_ev_per_angstrom": 0.038}, "structure_from_the_learned_potential": {"cubic_cell_side_angstrom": 13.164, "positions_angstrom": {"Ge": [[4.293, 12.611, 8.156], [8.133, 11.484, 4.925], [8.502, 7.603, 6.321], [10.409, 11.857, 5.959], [7.148, 0.419, 5.752], [6.441, 4.714, 9.685], [4.333, 2.459, 6.889], [10.445, 0.966, 7.088], [3.299, 10.334, 8.031], [3.06, 1.524, 8.833], [8.001, 1.048, 8.033], [6.592, 3.106, 7.745], [6.534, 12.558, 9.242], [0.967, 6.18, 6.415], [11.772, 1.912, 11.204], [4.67, 0.265, 5.814], [3.075, 5.742, 5.082], [7.056, 9.695, 6.2], [0.784, 2.375, 8.594], [11.614, 2.783, 5.776], [11.86, 7.399, 6.091], [7.936, 3.85, 5.828], [6.66, 8.275, 1.329], [0.598, 3.703, 6.558], [6.91, 10.157, 8.636]], "S": [[3.094, 5.777, 11.61], [4.964, 5.841, 8.132], [11.812, 9.764, 12.487], [4.72, 8.41, 3.243], [10.964, 7.621, 8.211], [0.382, 3.811, 10.35], [1.582, 7.118, 8.418], [0.418, 12.733, 4.539], [8.628, 8.28, 12.183], [7.931, 2.103, 4.396], [3.795, 2.499, 10.741], [9.963, 3.193, 10.398], [7.977, 4.906, 12.722], [1.919, 6.837, 1.673], [6.693, 13.142, 1.683], [9.541, 1.891, 0.538], [0.511, 0.349, 1.388], [8.236, 6.187, 9.438], [10.046, 10.905, 8.079], [1.831, 3.466, 0.305], [5.616, 10.043, 0.199], [11.095, 6.301, 11.593], [4.69, 5.176, 1.659], [3.38, 9.836, 5.807], [13.053, 9.958, 9.675], [8.009, 9.908, 2.397], [11.053, 11.372, 2.406], [0.806, 10.009, 2.159], [13.07, 9.62, 6.423], [6.972, 1.752, 11.75], [8.544, 11.8, 12.543], [10.089, 8.15, 4.789]], "Se": [[12.169, 0.734, 8.916], [10.17, 4.599, 6.304], [11.071, 7.663, 1.834], [2.608, 2.3, 3.414], [11.843, 2.643, 3.391], [4.871, 9.038, 9.228], [6.961, 5.846, 4.795]], "Si": [[11.657, 9.595, 8.138], [2.261, 3.811, 11.413], [10.677, 8.003, 12.799], [7.189, 11.201, 0.936], [5.1, 6.39, 6.124], [1.184, 9.194, 8.171], [2.877, 5.313, 0.515], [8.959, 6.304, 11.405], [8.696, 2.995, 12.058], [5.055, 8.643, 5.408], [11.98, 9.702, 1.441], [13.101, 11.886, 2.624], [0.525, 1.307, 3.3], [3.621, 6.55, 2.929], [2.691, 3.418, 5.418], [7.944, 0.548, 0.056]]}}, "structure_relaxed_by_dft": {"cubic_cell_side_angstrom": 13.164, "positions_angstrom": {"Ge": [[4.512, 12.573, 7.993], [8.233, 11.533, 4.954], [8.483, 7.547, 6.44], [10.715, 11.493, 5.782], [6.907, 0.398, 5.443], [6.268, 4.792, 9.716], [4.484, 2.399, 6.811], [10.446, 0.762, 6.852], [3.351, 10.313, 8.074], [3.273, 1.452, 8.787], [7.948, 0.791, 7.703], [6.752, 2.978, 7.914], [6.683, 12.609, 9.527], [0.895, 6.13, 6.375], [11.814, 1.915, 11.106], [4.424, 0.179, 5.575], [2.968, 5.749, 5.002], [7.105, 9.668, 6.062], [0.879, 2.203, 8.492], [11.62, 2.76, 5.676], [11.564, 6.822, 6.114], [7.736, 3.775, 5.831], [6.753, 8.515, 1.792], [0.632, 3.613, 6.521], [6.57, 10.498, 8.304]], "S": [[3.132, 5.58, 11.508], [4.678, 5.605, 8.119], [11.746, 9.937, 12.656], [4.623, 8.459, 3.3], [11.14, 7.327, 8.273], [0.428, 3.668, 10.24], [1.604, 7.004, 8.333], [0.646, 12.762, 4.664], [8.577, 8.397, 12.155], [7.792, 2.205, 4.259], [3.516, 2.024, 10.988], [10.052, 3.241, 10.428], [8.094, 5.07, 12.782], [1.886, 6.933, 1.478], [6.51, 0.29, 1.64], [9.584, 2.054, 0.617], [0.826, 0.2, 1.467], [8.142, 6.211, 9.414], [10.11, 10.73, 8.01], [1.674, 3.533, 0.353], [5.691, 10.118, 0.451], [11.083, 6.468, 11.562], [4.631, 5.258, 1.634], [3.248, 9.897, 5.794], [13.079, 9.752, 9.748], [8.046, 10.402, 2.729], [11.122, 11.59, 2.492], [0.701, 9.903, 2.413], [0.004, 9.597, 6.518], [7.049, 1.956, 11.752], [8.568, 11.993, 12.76], [10.21, 8.255, 5.032]], "Se": [[12.144, 0.682, 8.785], [10.236, 4.758, 5.535], [10.85, 7.76, 1.861], [2.806, 2.349, 3.358], [12.055, 2.498, 3.321], [4.969, 8.912, 9.127], [6.807, 5.884, 4.894]], "Si": [[11.717, 9.394, 8.125], [2.226, 3.623, 11.462], [10.611, 8.144, 12.786], [7.131, 11.484, 1.107], [4.917, 6.438, 6.215], [1.248, 9.109, 8.209], [2.839, 5.329, 0.441], [8.931, 6.43, 11.347], [8.781, 3.158, 12.128], [4.959, 8.704, 5.524], [11.864, 9.774, 1.62], [0.055, 11.885, 2.803], [0.811, 1.278, 3.312], [3.501, 6.619, 2.858], [2.76, 3.418, 5.385], [7.933, 0.78, 0.124]]}}, "run_times": ["a learned potential's quench at 0.5 K/ps in LAMMPS, 4 melts to a run, 4 runs (399 to 401 atoms): 8,189 to 8,534 s each on 4 vCPUs (AMD EPYC).", "a learned potential's quench of 6 small cells in LAMMPS (80 atoms): 407 s on 4 vCPUs (AMD EPYC).", "r²SCAN-D3 relaxation, 6 runs (79 to 81 atoms): 103 to 191 s each on 16 vCPUs (AMD EPYC).", "r²SCAN-D3 single point, 6 runs (79 to 81 atoms): 8 to 11 s each on 16 vCPUs (AMD EPYC).", "HSE06 single point, 6 runs (79 to 81 atoms): 21 to 38 s each on 16 vCPUs (AMD EPYC)."]}